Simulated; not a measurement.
{"property": "nucleation of a metal on a surface: a small cluster, flat against heaped", "metal": "Nb", "atoms": 4, "substrate": "TiN(111), with a full layer of O in the places of the next N", "series": ["Nb clusters on TiN(111), with a full layer of O in the places of the next N, by the number of atoms", "Clusters of 4 atoms on TiN(111), with a full layer of O in the places of the next N, by the metal", "Clusters of 4 Nb atoms, by the substrate"], "slab": "The slab was cut from the bulk crystal, with 7 atomic layers, of which 4 are Ti. The lowest 3 are held at the bulk's places. A held layer of O covers its back. Its cell has 108 atoms. The full, ordered layer is an idealised ending.", "method": "Plane-wave PAW DFT, with a dipole correction, a 3×3 k-mesh and 0.15 eV of Gaussian smearing, from which the energies are extrapolated to none. r²SCAN+rVV10 (cutoff 570 eV) chose the structures. RPBE (510 eV) and PBEsol (510 eV) relaxed those again wherever they give a value, with no wider search. All are on r²SCAN+rVV10's lattice. In the DFT code each final energy had a search for lower electronic states with collinear spins, which doesn't try every magnetic order. There is no spin–orbit, zero-point or thermal term, and no vibrations were calculated. The free atom is in each method's lowest state, which needn't be the real atom's.", "search": "The learned potentials PET-MAD-S v1.6.0 and PET-OMat-S v1.0.0 (with D3) and a third one relaxed 450 random, grown and altered starts, and any that split or came within 4.3 Å of its periodic image was dropped. r²SCAN+rVV10 at 450 eV on a 2×2 k-mesh shifted off Γ began to relax 22 of their low structures, and went on with 6, of which 4 had the full settings. A potential also chose some of the relaxations' steps, but every structure here ends on DFT's own forces (at most 0.06 eV/Å, or 0.08 in the other relaxed methods).", "definitions": "A cluster is heaped if an atom sits on top of others, or stands over 1.2 Å above one and clearly further from the slab, so an upright one counts. Any other is called flat, and can be tilted, puckered or even three-dimensional. Either may be a saddle. One under which a bond of the slab has parted counts apart, as reacted. Reactions, alloying and defects weren't searched for. But for their difference, the energies are of the lower of flat and heaped, and a positive binding is a gain.", "known_errors": "This method missed our own marks against measurements. In r²SCAN+rVV10, dimers' binding on metals had a median error of 47% (0.09 eV; always guessing the measured median gives 34%), too strong in 6 of 14, with the right sign in 10 of 11 changes over 0.1 eV. Lone atoms' binding, nearly all on metals, had a median error of 26% (0.53 eV; always guessing the measured median gives 15%), too strong in 21 of 26, with the right sign in 48 of 62 changes over 0.1 eV. Whether the flat cluster of six is the lower gave the observed wetting in 50 of 59 pairs, and wrongly said 'wets' in 9 and 'does not wet' in 0, while guessing that metals alone are wetted gets 50. No nitride, silica or passivated face was among these. A search of twice the effort from another seed, on 25 random pairs of this sort, ended over 0.1 eV lower for 8 of 129 structures and as much higher for 1 (by at most 1.2 eV, or 11% of that one's binding against free atoms). It found 6 forms that the first hadn't, and missed 3. With a denser mesh (and a metal one layer thicker) or a wider sheet, the binding per atom of 12 clusters of four against free atoms moved by at most 0.09 eV (2%). Heaped less flat moved by at most 0.11 eV (10% of its mean size), but for one case whose new search missed the lowest heap, by 2.0 eV.", "doubts": ["Some of these results are doubtful; see the notes after them."], "note": "Its flat form's atoms differ in height by 0.9 Å, so that form isn't a level layer.", "energies_eV": {"heaped less flat, for the whole cluster (positive if flat is lower)": {"r²SCAN+rVV10": -0.8, "RPBE": -1.18, "PBEsol": -1.14}, "binding per atom, against lone adatoms": {"r²SCAN+rVV10": -0.08, "RPBE": -0.11, "PBEsol": -0.19}, "binding of the last atom, against a lone adatom": {"r²SCAN+rVV10": 0.2, "PBEsol": -0.14}, "energy per atom over the bulk metal": {"r²SCAN+rVV10": 1.89, "RPBE": 1.78, "PBEsol": 1.79}, "binding per atom, against free atoms": {"r²SCAN+rVV10": 4.87, "RPBE": 4.6, "PBEsol": 5.92}}, "agreement_on_the_sign": {"heaped less flat, for the whole cluster (positive if flat is lower)": "all 3 methods agree", "binding per atom, against lone adatoms": "all 3 methods agree"}, "reacted_over_the_lowest_intact_in_r²SCAN+rVV10_eV": -1.72, "structures_in_r²SCAN+rVV10": {"surface_cell_ang": [[10.35, 0.0], [-5.17, 8.96]], "flat": {"shape": "three-dimensional", "raised_atoms": 0, "distances_between_neighbours_ang": [2.33, 2.69, 2.83, 3.09, 3.52], "each_atom's_nearest_in_the_slab_ang": ["O 2.19, O 2.19", "O 2.01", "O 2.00, O 2.02, O 2.09", "O 2.03, O 2.05, O 2.33"], "heights_over_the_clean_slab's_highest_atom_but_H_ang": [1.9, 1.99, 1.1, 1.29], "largest_move_of_a_slab_atom_but_H_ang": 0.29, "bader_charge_e": 3.31, "atoms'_Hirshfeld_moments_muB": [0.5, -0.3, -0.2, 0.4], "moment_of_the_cell_muB": 0.5, "work_function_eV": 3.47, "binding_within_the_cluster_lifted_off_and_frozen_eV": 8.41, "binding_of_that_frozen_cluster_to_the_slab_eV": 10.27, "distance_to_its_periodic_image_ang": 6.2, "atoms_from_its_middle_ang": ["Nb 1.08 0.01 0.33", "Nb -1.24 -0.29 0.42", "Nb 0.12 2.84 -0.47", "Nb 0.04 -2.55 -0.28"], "nearest_slab_atoms_ang": ["O -1.66 3.07 -1.34", "O -1.63 0.11 -1.51", "O 1.17 1.37 -1.38", "O 1.24 -1.35 -1.38", "O -1.65 -3.02 -1.36", "O 1.00 4.52 -1.33", "O 0.97 -4.36 -1.41", "Ti -0.67 1.59 -2.53", "Ti -0.69 -1.46 -2.46", "Ti 1.87 3.03 -2.51", "Ti -0.73 4.55 -2.54", "Ti 1.94 -2.96 -2.57", "Ti -0.73 -4.47 -2.56", "Ti 1.96 0.04 -2.66", "O 3.64 0.05 -1.55", "N 0.17 3.04 -3.77"]}, "heaped": {"shape": "three-dimensional", "raised_atoms": 1, "distances_between_neighbours_ang": [2.59, 2.59, 2.59, 2.8, 2.8, 2.8], "each_atom's_nearest_in_the_slab_ang": ["O 3.59", "O 2.06, O 2.06, O 2.15", "O 2.06, O 2.06, O 2.15", "O 2.06, O 2.06, O 2.15"], "heights_over_the_clean_slab's_highest_atom_but_H_ang": [3.31, 1.29, 1.29, 1.29], "largest_move_of_a_slab_atom_but_H_ang": 0.39, "bader_charge_e": 3.29, "atoms'_Hirshfeld_moments_muB": [0.7, 0.1, 0.1, 0.1], "moment_of_the_cell_muB": 1.0, "work_function_eV": 3.41, "binding_within_the_cluster_lifted_off_and_frozen_eV": 11.05, "binding_of_that_frozen_cluster_to_the_slab_eV": 8.43, "distance_to_its_periodic_image_ang": 8.0, "atoms_from_its_middle_ang": ["Nb 0.00 0.00 1.52", "Nb 0.81 -1.40 -0.51", "Nb 0.81 1.40 -0.51", "Nb -1.61 0.00 -0.51"], "nearest_slab_atoms_ang": ["O -0.98 1.70 -1.49", "O -0.98 -1.70 -1.49", "O 1.96 0.00 -1.49", "O 1.73 2.99 -1.62", "O -3.45 0.00 -1.62", "O 1.73 -2.99 -1.62", "Ti 0.00 0.00 -2.68", "Ti -0.02 3.05 -2.83", "Ti 2.65 1.51 -2.83", "Ti -2.63 -1.54 -2.83", "Ti 2.65 -1.51 -2.83", "Ti -0.02 -3.05 -2.83", "Ti -2.63 1.54 -2.83"]}, "reacted": {"shape": "planar", "distances_between_neighbours_ang": [2.52, 2.74, 2.78, 2.84, 2.85], "each_atom's_nearest_in_the_slab_ang": ["O 2.14, O 2.20, O 2.23", "O 2.17, O 2.18, O 2.23", "O 2.00, O 2.06, O 2.15", "O 1.97, O 2.03, O 2.03"], "heights_over_the_clean_slab's_highest_atom_but_H_ang": [1.35, 1.38, 1.11, 1.21], "slab_bonds_parted": {"O–Ti": 4}, "largest_move_of_a_slab_atom_but_H_ang": 2.69, "bader_charge_e": 3.99, "atoms'_Hirshfeld_moments_muB": [0.0, 0.0, 0.0, 0.0], "moment_of_the_cell_muB": 0.0, "work_function_eV": 3.61, "distance_to_its_periodic_image_ang": 5.4, "atoms_from_its_middle_ang": ["Nb -1.10 0.62 0.09", "Nb 1.09 -0.60 0.12", "Nb 1.30 2.12 -0.15", "Nb -1.29 -2.15 -0.05"], "nearest_slab_atoms_ang": ["O -0.62 -1.00 1.40", "O 2.67 0.73 -0.56", "O -0.46 -3.66 -1.12", "O -3.01 -2.17 -1.12", "O -0.54 2.42 -1.04", "O 2.16 3.86 -1.10", "O 2.16 -2.11 -1.12", "O -2.95 0.88 -1.13", "Ti 3.02 2.24 -2.15", "Ti 0.39 0.86 -2.36", "Ti 0.40 -2.08 -2.21", "Ti -2.12 -0.64 -2.23", "Ti 0.41 3.86 -2.26", "Ti -2.22 -3.74 -2.31", "Ti 3.01 -0.56 -2.14", "Ti -2.18 2.41 -2.27", "N 1.28 2.36 -3.47"]}}, "lone_adatom": {"binding_against_the_free_atom_eV": {"r²SCAN+rVV10": 4.95, "RPBE": 4.71, "PBEsol": 6.11}, "in_r²SCAN+rVV10": {"each_atom's_nearest_in_the_slab_ang": ["O 2.00, O 2.00, O 2.00"], "heights_over_the_clean_slab's_highest_atom_but_H_ang": [1.01], "largest_move_of_a_slab_atom_but_H_ang": 0.24, "bader_charge_e": 1.42, "atoms'_Hirshfeld_moments_muB": [0.0], "moment_of_the_cell_muB": 0.0, "work_function_eV": 4.11}}, "free_atom's_unpaired_electrons": {"r²SCAN+rVV10": 5.0, "RPBE": 5.0, "PBEsol": 5.0}, "bulk_metal_cohesive_energy_eV": {"r²SCAN+rVV10": 6.76, "RPBE": 6.39, "PBEsol": 7.7}, "clean_slab_in_r²SCAN+rVV10": {"work_function_eV": 5.64}, "other_runs": "Those of the lone adatom, the clean slab and the other references are in this pair's record of two atoms, and each smaller cluster's in its own.", "notes_on_the_results": {"doubts": ["With 2 Nb, a flat structure that was about 0.9 eV lower on the rough settings didn't keep that form as it was relaxed further. So the flat one that is left lies high, and the energies that would rest on it are left out.", "With 2, 3 and 4 Nb a reacted structure lies lower in r²SCAN+rVV10, so the intact ones that the energies use are only metastable.", "The program questioned the state or energy of the free atom in PBEsol (fractionally_occupied_shell)."]}, "run_times": ["relaxations with a learned potential, and not DFT, 5 runs (112 atoms): 1 to 17 s each on one shared H100.", "search for a cluster's structures on the learned potential PET-MAD-S v1.6.0 (112 atoms): 373 s on 8 vCPUs (Intel Xeon).", "search for a cluster's structures on the learned potential PET-OMat-S v1.0.0 (112 atoms): 299 s on 8 vCPUs (Intel Xeon).", "r²SCAN+rVV10 points of a first look at a cluster, in the DFT code, 14 runs (112 atoms): 10 to 24 s each on one H100.", "r²SCAN+rVV10 points of a first look at a cluster (first steps chosen on PET-OMat-S v1.0.0, corrected to them), in the DFT code, 4 runs (112 atoms): 17 to 19 s each on one H100.", "r²SCAN+rVV10 points of a first look at a cluster (first steps chosen on PET-MAD-S v1.6.0, corrected to them), in the DFT code, 4 runs (112 atoms): 19 to 44 s each on one H100.", "r²SCAN+rVV10 points that relax a cluster (first steps chosen on PET-MAD-S v1.6.0, corrected to them), in the DFT code, 2 runs (112 atoms): 21 to 30 s each on one H100.", "r²SCAN+rVV10 points that relax a cluster, with the search for lower states, in the DFT code, 2 runs (112 atoms): 59 to 195 s each on one H100.", "r²SCAN+rVV10 points that relax a cluster, with the search for lower states (first steps chosen on PET-OMat-S v1.0.0, corrected to them), in the DFT code (112 atoms): 169 s on one H100.", "r²SCAN+rVV10 points that relax a cluster, with the search for lower states (first steps chosen on PET-MAD-S v1.6.0, corrected to them), in the DFT code (112 atoms): 125 s on one H100.", "RPBE points that relax a cluster, with the search for lower states, in the DFT code (112 atoms): 71 s on one H100.", "PBEsol points that relax a cluster, with the search for lower states, in the DFT code (112 atoms): 70 s on one H100.", "r²SCAN+rVV10 single points of a cluster lifted off its slab, with the search for lower states, in the DFT code, 2 runs (4 atoms): 15 to 22 s each on one H100.", "RPBE points that relax a cluster, with the search for lower states (first steps chosen on PET-MAD-S v1.6.0, corrected to them), in the DFT code (112 atoms): 64 s on one H100.", "PBEsol points that relax a cluster, with the search for lower states (first steps chosen on PET-MAD-S v1.6.0, corrected to them), in the DFT code (112 atoms): 51 s on one H100."]}